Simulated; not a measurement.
{"property": "nucleation of a metal on a surface: a small cluster, flat against heaped", "metal": "Mo", "atoms": 3, "substrate": "bare AlN(10-10)", "series": ["Mo clusters on bare AlN(10-10), by the number of atoms", "Clusters of 3 atoms on bare AlN(10-10), by the metal", "Clusters of 3 Mo atoms, by the substrate"], "slab": "The slab was cut from the bulk crystal, with 4 bilayers and a bare, relaxed back. The lowest 2 are held. Its cell has 96 atoms.", "method": "Plane-wave PAW DFT, with a dipole correction, a 2×2 k-mesh and 0.03 eV of Gaussian smearing, from which the energies are extrapolated to none. r²SCAN+rVV10 (cutoff 510 eV) chose the structures. PBEsol (510 eV) and rev-vdW-DF2 (510 eV) relaxed those again wherever they give a value, with no wider search. All are on r²SCAN+rVV10's lattice. In the DFT code each final energy had a search for lower electronic states with collinear spins, which doesn't try every magnetic order. There is no spin–orbit, zero-point or thermal term, and no vibrations were calculated. The free atom is in each method's lowest state, which needn't be the real atom's.", "search": "The learned potentials PET-MAD-S v1.6.0 and PET-OMat-S v1.0.0 (with D3) and a third one relaxed 370 random, grown and altered starts, and any that split or came within 4.3 Å of its periodic image was dropped. r²SCAN+rVV10 at 450 eV on a 1×1 k-mesh shifted off Γ began to relax 14 of their low structures, and went on with 6, of which 3 had the full settings. A potential also chose some of the relaxations' steps, but every structure here ends on DFT's own forces (at most 0.06 eV/Å, or 0.08 in the other relaxed methods).", "definitions": "A cluster is heaped if an atom sits on top of others, or stands over 1.2 Å above one and clearly further from the slab, so an upright one counts. Any other is called flat, and can be tilted, puckered or even three-dimensional. Either may be a saddle. One under which a bond of the slab has parted counts apart, as reacted. Reactions, alloying and defects weren't searched for. But for their difference, the energies are of the lower of flat and heaped, and a positive binding is a gain.", "known_errors": "This method missed our own marks against measurements. In r²SCAN+rVV10, dimers' binding on metals had a median error of 47% (0.09 eV; always guessing the measured median gives 34%), too strong in 6 of 14, with the right sign in 10 of 11 changes over 0.1 eV. Lone atoms' binding, nearly all on metals, had a median error of 26% (0.53 eV; always guessing the measured median gives 15%), too strong in 21 of 26, with the right sign in 48 of 62 changes over 0.1 eV. Whether the flat cluster of six is the lower gave the observed wetting in 50 of 59 pairs, and wrongly said 'wets' in 9 and 'does not wet' in 0, while guessing that metals alone are wetted gets 50. No nitride, silica or passivated face was among these. A search of twice the effort from another seed, on 25 random pairs of this sort, ended over 0.1 eV lower for 8 of 129 structures and as much higher for 1 (by at most 1.2 eV, or 11% of that one's binding against free atoms). It found 6 forms that the first hadn't, and missed 3. With a denser mesh (and a metal one layer thicker) or a wider sheet, the binding per atom of 12 clusters of four against free atoms moved by at most 0.09 eV (2%). Heaped less flat moved by at most 0.11 eV (10% of its mean size), but for one case whose new search missed the lowest heap, by 2.0 eV.", "energies_eV": {"heaped less flat, for the whole cluster (positive if flat is lower)": {"r²SCAN+rVV10": 1.22, "PBEsol": 1.22, "rev-vdW-DF2": 1.23}, "binding per atom, against lone adatoms": {"r²SCAN+rVV10": 1.36, "PBEsol": 1.7, "rev-vdW-DF2": 1.66}, "binding of the last atom, against a lone adatom": {"r²SCAN+rVV10": 1.8, "PBEsol": 2.22, "rev-vdW-DF2": 2.12}, "energy per atom over the bulk metal": {"r²SCAN+rVV10": 2.44, "PBEsol": 2.48, "rev-vdW-DF2": 2.34}, "binding per atom, against free atoms": {"r²SCAN+rVV10": 3.55, "PBEsol": 4.64, "rev-vdW-DF2": 4.42}}, "agreement_on_the_sign": {"heaped less flat, for the whole cluster (positive if flat is lower)": "all 3 methods agree", "binding per atom, against lone adatoms": "all 3 methods agree"}, "structures_in_r²SCAN+rVV10": {"surface_cell_ang": [[10.56, 0.0], [-4.69, 8.77]], "flat": {"shape": "planar", "raised_atoms": 0, "distances_between_neighbours_ang": [2.26, 2.26, 2.29], "each_atom's_nearest_in_the_slab_ang": ["N 2.05", "N 2.05", "Al 2.81, Al 2.81"], "heights_over_the_clean_slab's_highest_atom_but_H_ang": [1.98, 1.98, 2.43], "largest_move_of_a_slab_atom_but_H_ang": 0.3, "bader_charge_e": 0.01, "atoms'_Hirshfeld_moments_muB": [0.7, 0.7, 0.0], "moment_of_the_cell_muB": 2.0, "highest_filled_and_lowest_empty_level_on_the_mesh_from_the_vacuum_eV": [-3.89, -3.14], "binding_within_the_cluster_lifted_off_and_frozen_eV": 3.82, "binding_of_that_frozen_cluster_to_the_slab_eV": 6.81, "distance_to_its_periodic_image_ang": 8.1, "atoms_from_its_middle_ang": ["Mo 0.71 1.10 -0.15", "Mo -1.31 0.02 -0.15", "Mo 0.59 -1.12 0.30"], "nearest_slab_atoms_ang": ["N 1.06 1.29 -2.16", "N -1.66 -0.16 -2.16", "Al 1.91 -0.42 -2.09", "Al -0.72 -1.82 -2.09", "Al -0.59 1.10 -3.01"]}, "heaped": {"shape": "planar", "raised_atoms": 1, "distances_between_neighbours_ang": [2.11, 2.37, 2.54], "each_atom's_nearest_in_the_slab_ang": ["Al 2.60, Al 2.60, N 2.67, N 2.78, N 2.79, Al 2.80", "Al 3.87", "N 2.35, N 2.35, Al 2.65, Al 2.65"], "heights_over_the_clean_slab's_highest_atom_but_H_ang": [1.61, 3.53, 1.77], "largest_move_of_a_slab_atom_but_H_ang": 0.22, "bader_charge_e": -0.06, "atoms'_Hirshfeld_moments_muB": [1.3, 0.6, 0.0], "moment_of_the_cell_muB": 2.0, "highest_filled_and_lowest_empty_level_on_the_mesh_from_the_vacuum_eV": [-3.99, -3.15], "binding_within_the_cluster_lifted_off_and_frozen_eV": 4.02, "binding_of_that_frozen_cluster_to_the_slab_eV": 5.4, "distance_to_its_periodic_image_ang": 7.4, "atoms_from_its_middle_ang": ["Mo 0.61 -1.15 -0.69", "Mo -0.03 0.07 1.23", "Mo -0.58 1.08 -0.53"], "nearest_slab_atoms_ang": ["N 0.42 2.36 -2.23", "N -2.21 0.96 -2.23", "Al 1.34 0.73 -2.33", "Al -1.36 -0.71 -2.32", "N 0.29 -0.56 -3.28", "N 2.75 -1.98 -2.27", "N 0.11 -3.39 -2.27", "Al 1.17 -2.21 -3.23", "Al -1.17 2.18 -3.16"]}}, "lone_adatom": {"binding_against_the_free_atom_eV": {"r²SCAN+rVV10": 2.19, "PBEsol": 2.94, "rev-vdW-DF2": 2.76}, "in_r²SCAN+rVV10": {"each_atom's_nearest_in_the_slab_ang": ["N 2.11, N 2.11"], "heights_over_the_clean_slab's_highest_atom_but_H_ang": [1.53], "largest_move_of_a_slab_atom_but_H_ang": 0.3, "bader_charge_e": 0.19, "atoms'_Hirshfeld_moments_muB": [2.3], "moment_of_the_cell_muB": 2.0, "highest_filled_and_lowest_empty_level_on_the_mesh_from_the_vacuum_eV": [-3.8, -2.63]}}, "free_atom's_unpaired_electrons": {"r²SCAN+rVV10": 6.0, "PBEsol": 6.0, "rev-vdW-DF2": 6.0, "HSE06+D3(BJ)": 6.0}, "bulk_metal_cohesive_energy_eV": {"r²SCAN+rVV10": 5.99, "PBEsol": 7.12, "rev-vdW-DF2": 6.76}, "clean_slab_in_r²SCAN+rVV10": {"band_edges_from_the_vacuum_on_a_2x2_mesh_through_Gamma_eV": [-5.83, -2.68]}, "other_runs": "Those of the lone adatom, the clean slab and the other references are in this pair's record of two atoms, and each smaller cluster's in its own.", "run_times": ["relaxations with a learned potential, and not DFT, 4 runs (99 atoms): 1 to 16 s each on one shared H100.", "search for a cluster's structures on the learned potential PET-MAD-S v1.6.0 (99 atoms): 601 s on 8 vCPUs (AMD EPYC).", "search for a cluster's structures on the learned potential PET-OMat-S v1.0.0 (99 atoms): 540 s on 8 vCPUs (AMD EPYC).", "r²SCAN+rVV10 points of a first look at a cluster, in the DFT code, 9 runs (99 atoms): 175 to 336 s each on 8 vCPUs (AMD EPYC).", "r²SCAN+rVV10 points of a first look at a cluster (first steps chosen on PET-MAD-S v1.6.0, corrected to them), in the DFT code, 3 runs (99 atoms): 203 to 390 s each on 8 vCPUs (AMD EPYC, Intel Xeon).", "r²SCAN+rVV10 points of a first look at a cluster (first steps chosen on PET-OMat-S v1.0.0, corrected to them), in the DFT code, 2 runs (99 atoms): 260 to 284 s each on 8 vCPUs (AMD EPYC).", "r²SCAN+rVV10 points that relax a cluster (first steps chosen on PET-MAD-S v1.6.0, corrected to them), in the DFT code, 3 runs (99 atoms): 174 to 503 s each on 8 vCPUs (AMD EPYC).", "r²SCAN+rVV10 points that relax a cluster (first steps chosen on PET-OMat-S v1.0.0, corrected to them), in the DFT code, 2 runs (99 atoms): 207 to 315 s each on 8 vCPUs (AMD EPYC, Intel Xeon).", "r²SCAN+rVV10 points that relax a cluster, in the DFT code (99 atoms): 270 s on 8 vCPUs (AMD EPYC).", "r²SCAN+rVV10 points that relax a cluster, with the search for lower states (first steps chosen on PET-MAD-S v1.6.0, corrected to them), in the DFT code, 2 runs (99 atoms): 352 to 803 s each on 16 vCPUs (AMD EPYC).", "r²SCAN+rVV10 points that relax a cluster, with the search for lower states, in the DFT code (99 atoms): 239 s on 16 vCPUs (AMD EPYC).", "PBEsol points that relax a cluster, with the search for lower states (first steps chosen on PET-MAD-S v1.6.0, corrected to them), in the DFT code (99 atoms): 261 s on 16 vCPUs (AMD EPYC).", "rev-vdW-DF2 points that relax a cluster, with the search for lower states (first steps chosen on PET-MAD-S v1.6.0, corrected to them), in the DFT code (99 atoms): 253 s on 16 vCPUs (AMD EPYC).", "r²SCAN+rVV10 single points of a cluster lifted off its slab, with the search for lower states, in the DFT code, 2 runs (3 atoms): 138 to 348 s each on 8 vCPUs (AMD EPYC).", "PBEsol points that relax a cluster, with the search for lower states, in the DFT code (99 atoms): 236 s on 16 vCPUs (AMD EPYC).", "rev-vdW-DF2 points that relax a cluster, with the search for lower states, in the DFT code (99 atoms): 253 s on 16 vCPUs (AMD EPYC)."]}